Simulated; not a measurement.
{"series": "Grain boundaries in RuAl (CsCl type): symmetric tilt about [1-10]", "what_changes": "the tilt angle, which is 0° on (001)", "about": "These values are gathered from the members' own records, and the series may have further members that aren't given here. A pair of members is compared in the methods that have both. The methods disagree on it if two put it in opposite orders, each by more than any stated margin, and it's otherwise too close to tell if one is within that margin. Signs are counted likewise. A percentage is null where the mean size is within the margin. Agreement between methods doesn't show that they're right.", "quantities": [{"quantity": "the boundary's energy, in J/m²", "methods_and_checks": [{"for": ["22.8°, Σ51 (117)[1-10] symmetric tilt boundary", "26.5°, Σ19 (116)[1-10] symmetric tilt boundary", "31.6°, Σ27 (115)[1-10] symmetric tilt boundary", "38.9°, Σ9 (114)[1-10] symmetric tilt boundary", "44.0°, Σ57 (227)[1-10] symmetric tilt boundary", "50.5°, Σ11 (113)[1-10] symmetric tilt boundary", "59.0°, Σ33 (225)[1-10] symmetric tilt boundary", "70.5°, Σ3 (112)[1-10] symmetric tilt boundary", "80.6°, Σ43 (335)[1-10] symmetric tilt boundary", "86.6°, Σ17 (223)[1-10] symmetric tilt boundary", "93.4°, Σ17 (334)[1-10] symmetric tilt boundary", "97.0°, Σ57 (445)[1-10] symmetric tilt boundary", "124.1°, Σ41 (443)[1-10] symmetric tilt boundary", "129.5°, Σ11 (332)[1-10] symmetric tilt boundary", "134.0°, Σ59 (553)[1-10] symmetric tilt boundary", "141.1°, Σ9 (221)[1-10] symmetric tilt boundary", "148.4°, Σ27 (552)[1-10] symmetric tilt boundary", "153.5°, Σ19 (331)[1-10] symmetric tilt boundary", "159.9°, Σ33 (441)[1-10] symmetric tilt boundary", "163.9°, Σ51 (551)[1-10] symmetric tilt boundary"], "about": "DFT at 0 K in the DFT code, on the lowest form that a search with potentials found, but for any that was set aside. r²SCAN relaxed it, and PBEsol and RPBE are single points, scaled to their own bulk volumes. The boundary has the crystal's own composition. The parted faces keep the boundary's repeat, with no larger reconstruction, and may keep part of the boundary. A larger repeat or a further search may find a weaker cut. Our energies of conducting compounds' boundaries have no lab check, as we found no usable measurement."}, {"for": ["109.5°, Σ3 (111)[1-10] symmetric tilt boundary"], "about": "DFT at 0 K in the DFT code, on the lowest form that a search with potentials found, but for any that was set aside. r²SCAN relaxed it, and PBEsol and RPBE are single points, scaled to their own bulk volumes. The boundary has the crystal's own composition. The parted faces keep the boundary's repeat, or a small multiple of it, with no larger reconstruction, and may keep part of the boundary. A larger repeat or a further search may find a weaker cut. Our energies of conducting compounds' boundaries have no lab check, as we found no usable measurement."}], "members": [{"member": "22.8°, Σ51 (117)[1-10] symmetric tilt boundary", "r²SCAN": 1.546, "PBEsol": 1.567, "RPBE": 1.388}, {"member": "26.5°, Σ19 (116)[1-10] symmetric tilt boundary", "r²SCAN": 1.56, "PBEsol": 1.582, "RPBE": 1.402}, {"member": "31.6°, Σ27 (115)[1-10] symmetric tilt boundary", "r²SCAN": 1.733, "PBEsol": 1.74, "RPBE": 1.543}, {"member": "38.9°, Σ9 (114)[1-10] symmetric tilt boundary", "r²SCAN": 1.645, "PBEsol": 1.648, "RPBE": 1.459}, {"member": "44.0°, Σ57 (227)[1-10] symmetric tilt boundary", "r²SCAN": 1.842, "PBEsol": 1.841, "RPBE": 1.633}, {"member": "50.5°, Σ11 (113)[1-10] symmetric tilt boundary", "r²SCAN": 1.764, "PBEsol": 1.706, "RPBE": 1.539}, {"member": "59.0°, Σ33 (225)[1-10] symmetric tilt boundary", "note": "Few or none of the search's random starts led straight to this form, so a lower one may well exist.", "r²SCAN": 1.4, "PBEsol": 1.358, "RPBE": 1.244}, {"member": "70.5°, Σ3 (112)[1-10] symmetric tilt boundary", "r²SCAN": 0.633, "PBEsol": 0.61, "RPBE": 0.557}, {"member": "80.6°, Σ43 (335)[1-10] symmetric tilt boundary", "note": "The grains are distorted even in their middles (an atom's neighbours lie up to 0.15 Å from their places), so the two boundaries interact. ", "r²SCAN": 1.422, "PBEsol": 1.39, "RPBE": 1.251}, {"member": "86.6°, Σ17 (223)[1-10] symmetric tilt boundary", "r²SCAN": 1.55, "PBEsol": 1.523, "RPBE": 1.363}, {"member": "93.4°, Σ17 (334)[1-10] symmetric tilt boundary", "r²SCAN": 1.644, "PBEsol": 1.637, "RPBE": 1.461}, {"member": "97.0°, Σ57 (445)[1-10] symmetric tilt boundary", "r²SCAN": 1.638, "PBEsol": 1.632, "RPBE": 1.457}, {"member": "109.5°, Σ3 (111)[1-10] symmetric tilt boundary", "r²SCAN": 1.557, "PBEsol": 1.539, "RPBE": 1.362}, {"member": "124.1°, Σ41 (443)[1-10] symmetric tilt boundary", "r²SCAN": 1.522, "PBEsol": 1.496, "RPBE": 1.34}, {"member": "129.5°, Σ11 (332)[1-10] symmetric tilt boundary", "r²SCAN": 1.293, "PBEsol": 1.27, "RPBE": 1.144}, {"member": "134.0°, Σ59 (553)[1-10] symmetric tilt boundary", "r²SCAN": 1.498, "PBEsol": 1.47, "RPBE": 1.32}, {"member": "141.1°, Σ9 (221)[1-10] symmetric tilt boundary", "r²SCAN": 1.582, "PBEsol": 1.556, "RPBE": 1.392}, {"member": "148.4°, Σ27 (552)[1-10] symmetric tilt boundary", "r²SCAN": 1.704, "PBEsol": 1.707, "RPBE": 1.524}, {"member": "153.5°, Σ19 (331)[1-10] symmetric tilt boundary", "r²SCAN": 1.684, "PBEsol": 1.682, "RPBE": 1.498}, {"member": "159.9°, Σ33 (441)[1-10] symmetric tilt boundary", "note": "On average its cut runs about 2 Å to one side of the boundary's plane, so one face may keep most or all of the boundary.", "r²SCAN": 1.692, "PBEsol": 1.691, "RPBE": 1.507}, {"member": "163.9°, Σ51 (551)[1-10] symmetric tilt boundary", "note": "With all its atoms free, the cleaved cell's thin grains or its second boundary changed, and r²SCAN's work of separation was 3.54 J/m². So the half of it around that boundary was held, which can leave the work a few per cent high. The grains are distorted even in their middles (an atom's neighbours lie up to 0.14 Å from their places), so the two boundaries interact. ", "r²SCAN": 1.677, "PBEsol": 1.659, "RPBE": 1.482}], "agreement": {"margin": 0.02, "all methods": {"on_each_member's_sign": {"agree": 21, "disagree": 0}, "on_each_pair's_order": {"agree": 186, "disagree": 2, "too_close_to_tell": 22}}, "PBEsol against r²SCAN": {"on_each_member's_sign": {"agree": 21, "disagree": 0}, "on_each_pair's_order": {"agree": 189, "disagree": 2, "too_close_to_tell": 19}, "mean_difference": -0.0134, "mean_absolute_difference_as_percent_of_the_mean_size": 1.2, "mean_absolute_difference_in_changes_between_members_as_percent_of_their_mean_size": 10.0}, "RPBE against r²SCAN": {"on_each_member's_sign": {"agree": 21, "disagree": 0}, "on_each_pair's_order": {"agree": 189, "disagree": 0, "too_close_to_tell": 21}, "mean_difference": -0.177, "mean_absolute_difference_as_percent_of_the_mean_size": 11.4, "mean_absolute_difference_in_changes_between_members_as_percent_of_their_mean_size": 12.3}}}, {"quantity": "the work of separation, in J/m²", "methods_and_checks": [{"for": ["22.8°, Σ51 (117)[1-10] symmetric tilt boundary", "26.5°, Σ19 (116)[1-10] symmetric tilt boundary", "31.6°, Σ27 (115)[1-10] symmetric tilt boundary", "38.9°, Σ9 (114)[1-10] symmetric tilt boundary", "44.0°, Σ57 (227)[1-10] symmetric tilt boundary", "50.5°, Σ11 (113)[1-10] symmetric tilt boundary", "59.0°, Σ33 (225)[1-10] symmetric tilt boundary", "70.5°, Σ3 (112)[1-10] symmetric tilt boundary", "80.6°, Σ43 (335)[1-10] symmetric tilt boundary", "86.6°, Σ17 (223)[1-10] symmetric tilt boundary", "93.4°, Σ17 (334)[1-10] symmetric tilt boundary", "97.0°, Σ57 (445)[1-10] symmetric tilt boundary", "124.1°, Σ41 (443)[1-10] symmetric tilt boundary", "129.5°, Σ11 (332)[1-10] symmetric tilt boundary", "134.0°, Σ59 (553)[1-10] symmetric tilt boundary", "141.1°, Σ9 (221)[1-10] symmetric tilt boundary", "148.4°, Σ27 (552)[1-10] symmetric tilt boundary", "153.5°, Σ19 (331)[1-10] symmetric tilt boundary", "159.9°, Σ33 (441)[1-10] symmetric tilt boundary", "163.9°, Σ51 (551)[1-10] symmetric tilt boundary"], "about": "DFT at 0 K in the DFT code, on the lowest form that a search with potentials found, but for any that was set aside. r²SCAN relaxed it, and PBEsol and RPBE are single points, scaled to their own bulk volumes. The boundary has the crystal's own composition. The parted faces keep the boundary's repeat, with no larger reconstruction, and may keep part of the boundary. A larger repeat or a further search may find a weaker cut. Our energies of conducting compounds' boundaries have no lab check, as we found no usable measurement."}, {"for": ["109.5°, Σ3 (111)[1-10] symmetric tilt boundary"], "about": "DFT at 0 K in the DFT code, on the lowest form that a search with potentials found, but for any that was set aside. r²SCAN relaxed it, and PBEsol and RPBE are single points, scaled to their own bulk volumes. The boundary has the crystal's own composition. The parted faces keep the boundary's repeat, or a small multiple of it, with no larger reconstruction, and may keep part of the boundary. A larger repeat or a further search may find a weaker cut. Our energies of conducting compounds' boundaries have no lab check, as we found no usable measurement."}], "members": [{"member": "22.8°, Σ51 (117)[1-10] symmetric tilt boundary", "r²SCAN": 3.79, "PBEsol": 4.13, "RPBE": 3.32}, {"member": "26.5°, Σ19 (116)[1-10] symmetric tilt boundary", "r²SCAN": 3.35, "PBEsol": 3.59, "RPBE": 2.96}, {"member": "31.6°, Σ27 (115)[1-10] symmetric tilt boundary", "r²SCAN": 3.65, "PBEsol": 3.95, "RPBE": 3.16}, {"member": "38.9°, Σ9 (114)[1-10] symmetric tilt boundary", "r²SCAN": 3.5, "PBEsol": 3.76, "RPBE": 3.06}, {"member": "44.0°, Σ57 (227)[1-10] symmetric tilt boundary", "r²SCAN": 3.64, "PBEsol": 3.98, "RPBE": 3.16}, {"member": "50.5°, Σ11 (113)[1-10] symmetric tilt boundary", "r²SCAN": 3.6, "PBEsol": 3.87, "RPBE": 3.16}, {"member": "59.0°, Σ33 (225)[1-10] symmetric tilt boundary", "note": "Few or none of the search's random starts led straight to this form, so a lower one may well exist.", "r²SCAN": 4.36, "PBEsol": 4.7, "RPBE": 3.74}, {"member": "70.5°, Σ3 (112)[1-10] symmetric tilt boundary", "r²SCAN": 4.86, "PBEsol": 5.12, "RPBE": 4.15}, {"member": "80.6°, Σ43 (335)[1-10] symmetric tilt boundary", "note": "The grains are distorted even in their middles (an atom's neighbours lie up to 0.15 Å from their places), so the two boundaries interact. ", "r²SCAN": 4.24, "PBEsol": 4.56, "RPBE": 3.64}, {"member": "86.6°, Σ17 (223)[1-10] symmetric tilt boundary", "r²SCAN": 4.04, "PBEsol": 4.17, "RPBE": 3.44}, {"member": "93.4°, Σ17 (334)[1-10] symmetric tilt boundary", "r²SCAN": 4.07, "PBEsol": 4.36, "RPBE": 3.47}, {"member": "97.0°, Σ57 (445)[1-10] symmetric tilt boundary", "r²SCAN": 4.11, "PBEsol": 4.39, "RPBE": 3.53}, {"member": "109.5°, Σ3 (111)[1-10] symmetric tilt boundary", "r²SCAN": 4.27, "PBEsol": 4.5, "RPBE": 3.63}, {"member": "124.1°, Σ41 (443)[1-10] symmetric tilt boundary", "r²SCAN": 4.23, "PBEsol": 4.57, "RPBE": 3.64}, {"member": "129.5°, Σ11 (332)[1-10] symmetric tilt boundary", "r²SCAN": 4.39, "PBEsol": 4.7, "RPBE": 3.75}, {"member": "134.0°, Σ59 (553)[1-10] symmetric tilt boundary", "r²SCAN": 4.17, "PBEsol": 4.56, "RPBE": 3.62}, {"member": "141.1°, Σ9 (221)[1-10] symmetric tilt boundary", "r²SCAN": 3.98, "PBEsol": 4.38, "RPBE": 3.46}, {"member": "148.4°, Σ27 (552)[1-10] symmetric tilt boundary", "r²SCAN": 3.73, "PBEsol": 3.93, "RPBE": 3.12}, {"member": "153.5°, Σ19 (331)[1-10] symmetric tilt boundary", "r²SCAN": 3.61, "PBEsol": 3.83, "RPBE": 3.03}, {"member": "159.9°, Σ33 (441)[1-10] symmetric tilt boundary", "note": "On average its cut runs about 2 Å to one side of the boundary's plane, so one face may keep most or all of the boundary.", "r²SCAN": 3.5, "PBEsol": 3.67, "RPBE": 2.91}, {"member": "163.9°, Σ51 (551)[1-10] symmetric tilt boundary", "note": "With all its atoms free, the cleaved cell's thin grains or its second boundary changed, and r²SCAN's work of separation was 3.54 J/m². So the half of it around that boundary was held, which can leave the work a few per cent high. The grains are distorted even in their middles (an atom's neighbours lie up to 0.14 Å from their places), so the two boundaries interact. ", "r²SCAN": 3.59, "PBEsol": 3.88, "RPBE": 3.04}], "agreement": {"margin": 0.04, "all methods": {"on_each_member's_sign": {"agree": 21, "disagree": 0}, "on_each_pair's_order": {"agree": 182, "disagree": 4, "too_close_to_tell": 24}}, "PBEsol against r²SCAN": {"on_each_member's_sign": {"agree": 21, "disagree": 0}, "on_each_pair's_order": {"agree": 187, "disagree": 3, "too_close_to_tell": 20}, "mean_difference": 0.282, "mean_absolute_difference_as_percent_of_the_mean_size": 7.2, "mean_absolute_difference_in_changes_between_members_as_percent_of_their_mean_size": 17.9}, "RPBE against r²SCAN": {"on_each_member's_sign": {"agree": 21, "disagree": 0}, "on_each_pair's_order": {"agree": 184, "disagree": 1, "too_close_to_tell": 25}, "mean_difference": -0.557, "mean_absolute_difference_as_percent_of_the_mean_size": 14.1, "mean_absolute_difference_in_changes_between_members_as_percent_of_their_mean_size": 20.7}}}, {"quantity": "the excess volume, in Å³/Å²", "methods_and_checks": [{"for": ["22.8°, Σ51 (117)[1-10] symmetric tilt boundary", "26.5°, Σ19 (116)[1-10] symmetric tilt boundary", "31.6°, Σ27 (115)[1-10] symmetric tilt boundary", "38.9°, Σ9 (114)[1-10] symmetric tilt boundary", "44.0°, Σ57 (227)[1-10] symmetric tilt boundary", "50.5°, Σ11 (113)[1-10] symmetric tilt boundary", "59.0°, Σ33 (225)[1-10] symmetric tilt boundary", "70.5°, Σ3 (112)[1-10] symmetric tilt boundary", "80.6°, Σ43 (335)[1-10] symmetric tilt boundary", "86.6°, Σ17 (223)[1-10] symmetric tilt boundary", "93.4°, Σ17 (334)[1-10] symmetric tilt boundary", "97.0°, Σ57 (445)[1-10] symmetric tilt boundary", "124.1°, Σ41 (443)[1-10] symmetric tilt boundary", "129.5°, Σ11 (332)[1-10] symmetric tilt boundary", "134.0°, Σ59 (553)[1-10] symmetric tilt boundary", "141.1°, Σ9 (221)[1-10] symmetric tilt boundary", "148.4°, Σ27 (552)[1-10] symmetric tilt boundary", "153.5°, Σ19 (331)[1-10] symmetric tilt boundary", "159.9°, Σ33 (441)[1-10] symmetric tilt boundary", "163.9°, Σ51 (551)[1-10] symmetric tilt boundary"], "about": "DFT at 0 K in the DFT code, on the lowest form that a search with potentials found, but for any that was set aside. r²SCAN relaxed it, and PBEsol and RPBE are single points, scaled to their own bulk volumes. The boundary has the crystal's own composition. The parted faces keep the boundary's repeat, with no larger reconstruction, and may keep part of the boundary. A larger repeat or a further search may find a weaker cut. Our energies of conducting compounds' boundaries have no lab check, as we found no usable measurement."}, {"for": ["109.5°, Σ3 (111)[1-10] symmetric tilt boundary"], "about": "DFT at 0 K in the DFT code, on the lowest form that a search with potentials found, but for any that was set aside. r²SCAN relaxed it, and PBEsol and RPBE are single points, scaled to their own bulk volumes. The boundary has the crystal's own composition. The parted faces keep the boundary's repeat, or a small multiple of it, with no larger reconstruction, and may keep part of the boundary. A larger repeat or a further search may find a weaker cut. Our energies of conducting compounds' boundaries have no lab check, as we found no usable measurement."}], "members": [{"member": "22.8°, Σ51 (117)[1-10] symmetric tilt boundary", "r²SCAN": 0.19}, {"member": "26.5°, Σ19 (116)[1-10] symmetric tilt boundary", "r²SCAN": 0.2}, {"member": "31.6°, Σ27 (115)[1-10] symmetric tilt boundary", "r²SCAN": 0.25}, {"member": "38.9°, Σ9 (114)[1-10] symmetric tilt boundary", "r²SCAN": 0.26}, {"member": "44.0°, Σ57 (227)[1-10] symmetric tilt boundary", "r²SCAN": 0.29}, {"member": "50.5°, Σ11 (113)[1-10] symmetric tilt boundary", "r²SCAN": 0.31}, {"member": "59.0°, Σ33 (225)[1-10] symmetric tilt boundary", "note": "Few or none of the search's random starts led straight to this form, so a lower one may well exist.", "r²SCAN": 0.43}, {"member": "70.5°, Σ3 (112)[1-10] symmetric tilt boundary", "r²SCAN": 0.14}, {"member": "80.6°, Σ43 (335)[1-10] symmetric tilt boundary", "note": "The grains are distorted even in their middles (an atom's neighbours lie up to 0.15 Å from their places), so the two boundaries interact. ", "r²SCAN": 0.26}, {"member": "86.6°, Σ17 (223)[1-10] symmetric tilt boundary", "r²SCAN": 0.33}, {"member": "93.4°, Σ17 (334)[1-10] symmetric tilt boundary", "r²SCAN": 0.33}, {"member": "97.0°, Σ57 (445)[1-10] symmetric tilt boundary", "r²SCAN": 0.33}, {"member": "109.5°, Σ3 (111)[1-10] symmetric tilt boundary", "r²SCAN": 0.43}, {"member": "124.1°, Σ41 (443)[1-10] symmetric tilt boundary", "r²SCAN": 0.32}, {"member": "129.5°, Σ11 (332)[1-10] symmetric tilt boundary", "r²SCAN": 0.24}, {"member": "134.0°, Σ59 (553)[1-10] symmetric tilt boundary", "r²SCAN": 0.27}, {"member": "141.1°, Σ9 (221)[1-10] symmetric tilt boundary", "r²SCAN": 0.28}, {"member": "148.4°, Σ27 (552)[1-10] symmetric tilt boundary", "r²SCAN": 0.4}, {"member": "153.5°, Σ19 (331)[1-10] symmetric tilt boundary", "r²SCAN": 0.35}, {"member": "159.9°, Σ33 (441)[1-10] symmetric tilt boundary", "note": "On average its cut runs about 2 Å to one side of the boundary's plane, so one face may keep most or all of the boundary.", "r²SCAN": 0.31}, {"member": "163.9°, Σ51 (551)[1-10] symmetric tilt boundary", "note": "With all its atoms free, the cleaved cell's thin grains or its second boundary changed, and r²SCAN's work of separation was 3.54 J/m². So the half of it around that boundary was held, which can leave the work a few per cent high. The grains are distorted even in their middles (an atom's neighbours lie up to 0.14 Å from their places), so the two boundaries interact. ", "r²SCAN": 0.28}]}]}